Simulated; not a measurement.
{"material": "Pnma ZrGe(001) on Pnma YCuS₂(101)", "family": "metals on semiconductors and insulators", "design": {"substrate": "YCuS2", "film": "ZrGe", "fit": 1}, "method": "One abrupt interface between two stoichiometric slabs in vacuum, at 0 K, with the film strained to the substrate. Indices are on the axes of each space group's standard setting. Each crystal was relaxed beforehand in r²SCAN+rVV10 in VASP. The learned potential PET-MAD ranked its faces and endings, and with D3 chose the arrangement, and but for magnetic metals and some other magnets set the film's thinning and inner displacements and each slab's far face, which DFT holds as they are. r²SCAN+rVV10 in our DFT code (PAW, 480 eV, dipole correction) relaxed up to 6 Å on each side of the interface, and the same atoms of each slab alone, for up to three pairs of endings. The values are those of the pair with the highest work of separation less the cost of its two cuts, which is the potential's less what the bare slabs gain in DFT. Band edges are those of the unstrained bulk crystals in HSE06, plus any spin–orbit shift from r²SCAN in VASP, lined up by the atoms' potentials in each slab's middle, and followed to the interface along any field there.", "check_against_measurements": {"summary": "The barriers were compared with published measurements on 249 pairs, whatever face was measured and with a pair's two barriers related by its measured gap, and were 0.45 eV off for electrons and 0.53 for holes (root mean square), with the largest misses on wide gaps. Their differences between two substrates under one metal beat predicting none, though for electrons only narrowly without the gaps of over 5 eV, but those between two metals on one substrate didn't: they were 0.44 eV off against 0.38, though 70% of those measured at 0.2 eV or more had the right sign. The works were compared with those of 62 pairs, mostly from liquid drops on ceramics or glass and then raised by 28% (the median by which the solid metals' calculated surface energies exceed their liquids' measured surface tensions), and were 0.76 J/m² too high on average, most of all on nitrides, SiC and diamond, and their differences were worse than predicting none (1.04 against 0.54 J/m²). The dipole is unchecked. Where two metals' barriers were calculated to differ by 0.65 eV or more, the measured difference was typically a third of that, so a ranking of metals is the calculation's, and may not hold in real contacts. The 25 electron barriers that were calculated at 0.6 eV or less, with 1.5 eV or more for holes, were 0.5 eV too low on average. About a fifth of the library was added after this comparison: most of its magnets, ordered alloys and semimetals, every crystal of over 24 atoms, and those with Pr, Nd or a noble gas. Eleven electron barriers with those metals, seven of them Cr's, were then 0.77 eV off, or 0.43 without Cr on BN, which was 2.2 eV too low. Three more were stopped unfinished.", "properties": {"electron barrier": {"bar": "missed, with an error in a change of substrate of 0.63 eV, against a bar of 0.40 and 1.31 for predicting no change", "least_change_taken_as_resolved": "0.65 eV"}, "hole barrier": {"bar": "missed, with an error in a change of substrate of 0.80 eV, against a bar of 0.40 and 1.71 for predicting no change", "least_change_taken_as_resolved": "0.8 eV"}}, "failed": {"a barrier's change between two metals on one substrate": "an error of 0.44 eV, against a bar of 0.40 and 0.38 for predicting no change", "work of separation": "an error in a change of 1.04 J/m², against a bar of 0.45 and 0.54 for predicting no change"}}, "known_limit": "Against measurements of liquid metals on crystals with a gap, this method's works of separation did worse than predicting no change. They are those of ideal, clean faces, and can be many times the measured ones, above all on diamond, SiC and nitrides.", "warnings": ["Nothing tests how far the two crystals would react in time, or whether this interface could be grown. Other faces, endings or oxygen contents can give very different values."], "caution": "Some of these results are doubtful; see the notes after them.", "substrate": {"formula": "YCuS2", "space_group": "Pnma", "lattice_lengths_A": [13.398, 3.93, 6.229], "face": "(101)", "cells_in_the_ending": 1, "outer_planes_before_relaxing": "CuS, CuS at 0.8 Å, S at 1.3 Å, Y₂ at 1.7 Å", "on_the_relaxed_bare_face": "each element's outermost atom lies at a depth of 0.0 Å for S, 0.7 Å for Cu and 1.7 Å for Y", "hse06_gap_eV": 2.65, "r2scan_rvv10_gap_without_spin_orbit_coupling_eV": 1.89, "spin_orbit_coupling_included": true, "bare_ionisation_energy_eV": 6.17, "bare_electron_affinity_eV": 3.52}, "film": {"formula": "ZrGe", "space_group": "Pnma", "lattice_lengths_A": [7.081, 3.903, 5.399], "face": "(001)", "cells_in_the_ending": 1, "outer_planes_before_relaxing": "ZrGe, ZrGe at 1.2 Å, ZrGe at 2.8 Å", "on_the_relaxed_bare_face": "each element's outermost atom lies at a depth of 0.0 Å for Ge and 0.1 Å for Zr", "note": "The lattice lengths are the unstrained crystal's, and the bare levels the strained film's.", "bare_work_function_eV": 3.8}, "fit": "2 cells of ZrGe(001) on 1 of YCuS₂(101), with [010] along [010], in 58.1 Å² and 104 atoms; the film is strained by +4.3% and +0.7% in the plane and −1.1% along its normal", "values": {"electron_barrier_eV": 0.84, "hole_barrier_eV": 1.81, "work_of_separation_J_per_m2": 1.39, "shortest_distance_across_A": 2.27, "interface_dipole_eV": -0.57}, "standard_errors": {}, "definitions": {"electron_barrier_eV": "The substrate's conduction edge less the Fermi level.", "hole_barrier_eV": "The Fermi level less the substrate's valence edge.", "work_of_separation_J_per_m2": "The energy to part the interface into two relaxed slabs, with the film still strained.", "shortest_distance_across_A": "The shortest distance between an atom of the substrate and one of the film.", "interface_dipole_eV": "How far joining raises the film's levels against the substrate's, from where a common vacuum level puts them."}, "search": ["the learned potential PET-MAD, with D3's dispersion, relaxed 32 placings, and has a work of separation of 1.59 J/m² for this one", "YCuS₂ ends, before relaxing and in one cell of its face, in CuS, CuS at 0.8 Å, S at 1.3 Å, Y₂ at 1.7 Å", "ZrGe ends, before relaxing and in one cell of its face, in ZrGe, ZrGe at 1.2 Å, ZrGe at 2.8 Å"], "other_endings": [], "bonding": "shortest distance across 2.27 Å (Ge–Cu, the film's atom first); contacts within 1.17 times their covalent radii and 0.7 Å of both atoms' shortest: Ge–Cu 3.4 per nm² at 2.27–2.42 Å, Zr–S 6.9 per nm² at 2.53–3.00 Å, Zr–Cu 3.4 per nm² at 2.92 Å, Ge–Y 3.4 per nm² at 3.07–3.17 Å", "structure": {"cell_A": [[3.93, 0.0, 0.0], [0.0, 14.775, 0.0], [0.0, 0.0, 50.4]], "symbols": "S Cu Cu S S Y Y S S Y Y S S Cu Cu S S Cu Cu S S Y Y S S Y Y S S Cu Cu S S Cu Cu S S Y Y S S Y Y S S Cu Cu S S Cu Cu S S Y Y S S Y Y S S Cu Cu S Zr Ge Ge Zr Zr Ge Ge Zr Zr Ge Ge Zr Zr Ge Ge Zr Zr Ge Ge Zr Zr Ge Ge Zr Zr Ge Ge Zr Zr Ge Ge Zr Zr Ge Ge Zr Zr Ge Ge Zr", "substrate_atoms": 64, "positions_from_the_learned_potential_A": [[2.94, 13.54, 7.68], [2.94, 0.88, 8.32], [0.98, 9.18, 8.72], [2.95, 8.02, 8.62], [0.98, 1.75, 9.14], [0.98, 6.37, 9.73], [0.98, 13.67, 9.37], [0.98, 10.99, 10.01], [2.95, 4.8, 10.48], [2.94, 2.07, 11.07], [2.95, 9.6, 11.1], [2.94, 14.13, 11.47], [0.98, 7.76, 11.97], [2.95, 6.31, 12.2], [0.98, 0.03, 12.65], [0.98, 2.33, 12.85], [2.95, 10.79, 13.45], [2.95, 13.07, 13.57], [0.98, 6.8, 14.09], [2.95, 5.44, 14.34], [0.98, 13.76, 14.78], [0.98, 3.64, 15.18], [0.98, 11.0, 15.23], [0.98, 8.36, 15.76], [2.95, 2.14, 16.16], [2.95, 14.28, 16.69], [2.95, 6.87, 16.74], [2.95, 11.52, 17.14], [0.98, 5.07, 17.58], [2.95, 3.7, 17.83], [0.98, 12.21, 18.35], [0.98, 14.49, 18.46], [2.95, 8.16, 19.1], [2.95, 10.44, 19.22], [0.98, 4.18, 19.74], [2.95, 2.81, 19.99], [0.98, 11.13, 20.42], [0.98, 1.01, 20.83], [0.98, 8.38, 20.88], [0.98, 5.73, 21.41], [2.95, 14.29, 21.81], [2.95, 11.65, 22.34], [2.95, 4.24, 22.39], [2.95, 8.9, 22.79], [0.98, 2.44, 23.22], [2.95, 1.08, 23.48], [0.98, 9.58, 24.0], [0.98, 11.86, 24.11], [2.95, 5.34, 24.94], [2.96, 7.59, 24.7], [0.99, 1.89, 25.58], [2.95, 0.57, 25.75], [0.99, 8.34, 25.94], [0.99, 13.54, 26.17], [0.99, 5.66, 26.73], [0.97, 3.12, 27.55], [2.95, 11.94, 27.09], [2.95, 9.38, 27.43], [2.93, 1.79, 28.87], [2.96, 6.44, 28.65], [0.97, 14.57, 28.72], [2.92, 13.06, 29.05], [2.94, 8.34, 30.0], [0.99, 9.46, 29.38], [0.95, 2.43, 42.66], [2.91, 0.53, 42.72], [2.92, 4.33, 42.18], [0.95, 6.27, 41.62], [2.91, 1.61, 40.14], [0.95, 3.62, 40.1], [0.95, 7.27, 39.06], [2.91, 5.27, 38.95], [0.95, 2.57, 37.52], [2.92, 0.57, 37.41], [2.92, 4.27, 36.39], [0.95, 6.27, 36.27], [2.92, 1.57, 34.85], [0.95, 3.56, 34.77], [0.95, 7.2, 33.72], [2.92, 5.19, 33.57], [0.96, 2.65, 32.24], [2.93, 0.72, 31.93], [2.92, 4.11, 30.99], [0.95, 6.07, 30.76], [0.95, 9.82, 42.66], [2.91, 7.92, 42.72], [2.92, 11.72, 42.18], [0.95, 13.65, 41.62], [2.91, 8.99, 40.14], [0.95, 11.01, 40.1], [0.95, 14.65, 39.06], [2.91, 12.66, 38.95], [0.95, 9.96, 37.52], [2.92, 7.96, 37.41], [2.92, 11.66, 36.39], [0.95, 13.66, 36.27], [2.92, 8.96, 34.82], [0.96, 10.94, 34.64], [0.96, 14.7, 33.75], [2.92, 12.71, 33.67], [0.96, 10.03, 31.97], [2.92, 7.81, 32.21], [2.93, 11.76, 31.07], [0.96, 13.69, 31.1]], "relaxed_positions_A": [[2.94, 13.54, 7.68], [2.94, 0.88, 8.32], [0.98, 9.18, 8.72], [2.95, 8.02, 8.62], [0.98, 1.75, 9.14], [0.98, 6.37, 9.73], [0.98, 13.67, 9.37], [0.98, 10.99, 10.01], [2.95, 4.8, 10.48], [2.94, 2.07, 11.07], [2.95, 9.6, 11.1], [2.94, 14.13, 11.47], [0.98, 7.76, 11.97], [2.95, 6.31, 12.2], [0.98, 0.03, 12.65], [0.98, 2.33, 12.85], [2.95, 10.79, 13.45], [2.95, 13.07, 13.57], [0.98, 6.8, 14.09], [2.95, 5.44, 14.34], [0.98, 13.76, 14.78], [0.98, 3.64, 15.18], [0.98, 11.0, 15.23], [0.98, 8.36, 15.76], [2.95, 2.14, 16.16], [2.95, 14.28, 16.69], [2.95, 6.87, 16.74], [2.95, 11.52, 17.14], [0.98, 5.07, 17.58], [2.95, 3.7, 17.83], [0.98, 12.21, 18.35], [0.98, 14.49, 18.46], [2.95, 8.16, 19.1], [2.95, 10.44, 19.22], [0.98, 4.18, 19.74], [2.95, 2.81, 19.99], [0.98, 11.13, 20.42], [0.98, 1.01, 20.83], [0.98, 8.38, 20.88], [0.98, 5.73, 21.41], [2.95, 14.29, 21.81], [2.95, 11.65, 22.34], [2.95, 4.24, 22.39], [2.95, 8.9, 22.79], [0.98, 2.44, 23.22], [2.95, 1.08, 23.48], [0.98, 9.58, 24.0], [0.98, 11.86, 24.11], [2.94, 5.33, 24.92], [2.95, 7.58, 24.72], [0.98, 1.83, 25.66], [2.94, 0.54, 25.72], [0.98, 8.32, 25.91], [0.98, 13.5, 26.22], [0.98, 5.62, 26.73], [0.97, 3.11, 27.58], [2.94, 11.9, 27.14], [2.94, 9.31, 27.45], [2.94, 1.82, 28.99], [2.94, 6.48, 28.61], [0.97, 14.56, 28.74], [2.93, 13.06, 29.07], [2.94, 8.35, 30.03], [0.97, 9.45, 29.39], [0.96, 2.45, 42.69], [2.93, 0.55, 42.76], [2.93, 4.35, 42.22], [0.96, 6.28, 41.65], [2.93, 1.62, 40.18], [0.96, 3.64, 40.14], [0.96, 7.28, 39.1], [2.93, 5.29, 38.98], [0.96, 2.59, 37.56], [2.93, 0.59, 37.44], [2.93, 4.29, 36.43], [0.96, 6.29, 36.31], [2.93, 1.61, 34.88], [0.96, 3.6, 34.81], [0.96, 7.2, 33.74], [2.93, 5.2, 33.61], [0.97, 2.68, 32.29], [2.93, 0.73, 31.96], [2.93, 4.12, 31.01], [0.96, 6.06, 30.82], [0.96, 9.84, 42.69], [2.93, 7.94, 42.76], [2.93, 11.74, 42.22], [0.96, 13.67, 41.65], [2.93, 9.01, 40.18], [0.96, 11.03, 40.14], [0.96, 14.67, 39.1], [2.93, 12.68, 38.98], [0.96, 9.98, 37.56], [2.93, 7.98, 37.44], [2.93, 11.67, 36.43], [0.96, 13.68, 36.31], [2.93, 8.96, 34.83], [0.96, 10.95, 34.66], [0.96, 14.74, 33.78], [2.93, 12.77, 33.73], [0.97, 10.05, 31.99], [2.93, 7.83, 32.25], [2.93, 11.79, 31.12], [0.97, 13.71, 31.12]], "largest_force_eV_per_A": 0.036}, "notes_on_the_results": {"warnings": ["The joined cell has rearranged, moving an atom of Cu in YCuS₂ by 2.4 Å, and another search could end elsewhere.", "The crystals have begun to react or mix, and the values include that. These atoms have lost at least half of their shortest bonds to their own crystal, and are bonded to the other: 1 S of YCuS₂ (from Cu to Zr)."]}, "run_times": ["structure search with the learned potential PET-MAD and D3 (104 atoms): 203 s on 16 vCPUs (AMD EPYC).", "r²SCAN+rVV10 potentials and edges of a bulk crystal in our DFT code (16 atoms): 5 s on 16 vCPUs (AMD EPYC).", "HSE06 band edges of a bulk crystal in our DFT code (16 atoms): 10 s on 16 vCPUs (AMD EPYC).", "r²SCAN+rVV10 relaxation of a slab in our DFT code, 3 runs (40 to 104 atoms): 90 to 478 s each on 16 vCPUs (Intel Xeon).", "r²SCAN+rVV10 single point of a slab in our DFT code, 3 runs (40 to 104 atoms): 28 to 380 s each on 16 vCPUs (Intel Xeon)."]}